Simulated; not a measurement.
{"series": "Ordered monolayers: R–SO₃H → RSO₃* + H*; bare Cu₂O(111); 3.23 molecules per nm²", "what_changes": "the tail", "about": "These values are gathered from the members' own records, and the series may have further members that aren't given here. A pair of members is compared in the methods that have both. The methods disagree on it if two put it in opposite orders, each by more than any stated margin, and it's otherwise too close to tell if one is within that margin. Signs are counted likewise. A percentage is null where the mean size is within the margin. Agreement between methods doesn't show that they're right.", "quantities": [{"quantity": "the energy of the equation, per molecule, in eV", "methods_and_checks": ["Plane-wave PAW DFT in VASP 6.6.1, at 0 K with no vibrations. rev-vdW-DF2 relaxed the structures, and r²SCAN+rVV10, optB88-vdW and BEEF-vdW are single points on those. These calculations missed our marks against measured monolayers, as their changes of work function are off by 69 to 87%, mostly too negative, and their energies are unchecked. A second, harder search of 55 random layers found a packing over 0.1 eV lower for 3 of them, by up to 0.3 eV (16%). It moved their changes of work function, which depend strongly on the packing, by about 0.14 eV (12%) on average, and by up to 1.6 eV."], "members": [{"member": "R = butyl", "note": "One of the face's Cu has moved by 1.5 Å under the layer, and the values include that change of the face.", "rev-vdW-DF2": -2.29, "r²SCAN+rVV10": -2.51, "optB88-vdW": -2.56, "BEEF-vdW": -2.08}, {"member": "R = phenyl", "note": "One of the face's Cu has moved by 1.3 Å under the layer, and the values include that change of the face.", "rev-vdW-DF2": -2.25, "r²SCAN+rVV10": -2.49, "optB88-vdW": -2.51, "BEEF-vdW": -2.06}, {"member": "R = octyl", "note": "One of the face's Cu has moved by 1.5 Å under the layer, and the values include that change of the face.", "rev-vdW-DF2": -2.61, "r²SCAN+rVV10": -2.81, "optB88-vdW": -3.01, "BEEF-vdW": -2.39}, {"member": "R = 1H,1H,2H,2H-perfluorodecyl", "note": "One of the face's Cu has moved by 1.5 Å under the layer, and the values include that change of the face.", "rev-vdW-DF2": -2.82, "r²SCAN+rVV10": -3.22, "optB88-vdW": -3.49, "BEEF-vdW": -2.88}, {"member": "R = dodecyl", "note": "One of the face's Cu has moved by 1.5 Å under the layer, and the values include that change of the face.", "rev-vdW-DF2": -2.91, "r²SCAN+rVV10": -3.09, "optB88-vdW": -3.43, "BEEF-vdW": -2.7}, {"member": "R = octadecyl", "note": "One of the face's Cu has moved by 1.6 Å under the layer, and the values include that change of the face.", "rev-vdW-DF2": -3.4, "r²SCAN+rVV10": -3.58, "optB88-vdW": -4.13, "BEEF-vdW": -3.05}], "agreement": {"margin": 0.1, "all methods": {"on_each_member's_sign": {"agree": 6, "disagree": 0}, "on_each_pair's_order": {"agree": 13, "disagree": 0, "too_close_to_tell": 2}}, "r²SCAN+rVV10 against rev-vdW-DF2": {"on_each_member's_sign": {"agree": 6, "disagree": 0}, "on_each_pair's_order": {"agree": 13, "disagree": 0, "too_close_to_tell": 2}, "mean_difference": -0.237, "mean_absolute_difference_as_percent_of_the_mean_size": 8.7, "mean_absolute_difference_in_changes_between_members_as_percent_of_their_mean_size": 16.6}, "optB88-vdW against rev-vdW-DF2": {"on_each_member's_sign": {"agree": 6, "disagree": 0}, "on_each_pair's_order": {"agree": 13, "disagree": 0, "too_close_to_tell": 2}, "mean_difference": -0.475, "mean_absolute_difference_as_percent_of_the_mean_size": 17.5, "mean_absolute_difference_in_changes_between_members_as_percent_of_their_mean_size": 46.9}, "BEEF-vdW against rev-vdW-DF2": {"on_each_member's_sign": {"agree": 6, "disagree": 0}, "on_each_pair's_order": {"agree": 13, "disagree": 0, "too_close_to_tell": 2}, "mean_difference": 0.187, "mean_absolute_difference_as_percent_of_the_mean_size": 7.6, "mean_absolute_difference_in_changes_between_members_as_percent_of_their_mean_size": 27.4}}}, {"quantity": "the change of work function, in eV", "methods_and_checks": ["Plane-wave PAW DFT in VASP 6.6.1, at 0 K with no vibrations. rev-vdW-DF2 relaxed the structures, and r²SCAN+rVV10, optB88-vdW and BEEF-vdW are single points on those. These calculations missed our marks against measured monolayers, as their changes of work function are off by 69 to 87%, mostly too negative, and their energies are unchecked. A second, harder search of 55 random layers found a packing over 0.1 eV lower for 3 of them, by up to 0.3 eV (16%). It moved their changes of work function, which depend strongly on the packing, by about 0.14 eV (12%) on average, and by up to 1.6 eV."], "members": [{"member": "R = butyl", "note": "One of the face's Cu has moved by 1.5 Å under the layer, and the values include that change of the face.", "rev-vdW-DF2": -0.74, "r²SCAN+rVV10": -0.73, "optB88-vdW": -0.73, "BEEF-vdW": -0.59}, {"member": "R = phenyl", "note": "One of the face's Cu has moved by 1.3 Å under the layer, and the values include that change of the face.", "rev-vdW-DF2": -0.9, "r²SCAN+rVV10": -0.9, "optB88-vdW": -0.9, "BEEF-vdW": -0.75}, {"member": "R = octyl", "note": "One of the face's Cu has moved by 1.5 Å under the layer, and the values include that change of the face.", "rev-vdW-DF2": -0.68, "r²SCAN+rVV10": -0.67, "optB88-vdW": -0.68, "BEEF-vdW": -0.53}, {"member": "R = 1H,1H,2H,2H-perfluorodecyl", "note": "One of the face's Cu has moved by 1.5 Å under the layer, and the values include that change of the face.", "rev-vdW-DF2": 0.54, "r²SCAN+rVV10": 0.54, "optB88-vdW": 0.55, "BEEF-vdW": 0.71}, {"member": "R = dodecyl", "note": "One of the face's Cu has moved by 1.5 Å under the layer, and the values include that change of the face.", "rev-vdW-DF2": -0.87, "r²SCAN+rVV10": -0.87, "optB88-vdW": -0.87, "BEEF-vdW": -0.71}, {"member": "R = octadecyl", "note": "One of the face's Cu has moved by 1.6 Å under the layer, and the values include that change of the face.", "rev-vdW-DF2": -0.77, "r²SCAN+rVV10": -0.76, "optB88-vdW": -0.76, "BEEF-vdW": -0.62}], "agreement": {"margin": 0.3, "all methods": {"on_each_member's_sign": {"agree": 6, "disagree": 0}, "on_each_pair's_order": {"agree": 5, "disagree": 0, "too_close_to_tell": 10}}, "r²SCAN+rVV10 against rev-vdW-DF2": {"on_each_member's_sign": {"agree": 6, "disagree": 0}, "on_each_pair's_order": {"agree": 5, "disagree": 0, "too_close_to_tell": 10}, "mean_difference": 0.005, "mean_absolute_difference_as_percent_of_the_mean_size": 0.7, "mean_absolute_difference_in_changes_between_members_as_percent_of_their_mean_size": 1.2}, "optB88-vdW against rev-vdW-DF2": {"on_each_member's_sign": {"agree": 6, "disagree": 0}, "on_each_pair's_order": {"agree": 5, "disagree": 0, "too_close_to_tell": 10}, "mean_difference": 0.005, "mean_absolute_difference_as_percent_of_the_mean_size": 0.7, "mean_absolute_difference_in_changes_between_members_as_percent_of_their_mean_size": 1.2}, "BEEF-vdW against rev-vdW-DF2": {"on_each_member's_sign": {"agree": 6, "disagree": 0}, "on_each_pair's_order": {"agree": 5, "disagree": 0, "too_close_to_tell": 10}, "mean_difference": 0.155, "mean_absolute_difference_as_percent_of_the_mean_size": 20.7, "mean_absolute_difference_in_changes_between_members_as_percent_of_their_mean_size": 1.7}}}]}